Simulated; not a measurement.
{"series": "Adsorption of the disubstituted silanes, SiH2X2, on α-cristobalite SiO₂(101) with 4.9 F per nm²", "what_changes": "the group X", "about": "These values are gathered from the members' own records, and the series may have further members that aren't given here. A pair of members is compared in the methods that have both. The methods disagree on it if two put it in opposite orders, each by more than any stated margin, and it's otherwise too close to tell if one is within that margin. Signs are counted likewise. A percentage is null where the mean size is within the margin. Agreement between methods doesn't show that they're right.", "quantities": [{"quantity": "adsorption energy, in eV", "methods_and_checks": ["Plane-wave PAW DFT, with one adsorbate in a periodic slab's cell. A learned potential proposed the poses, r²SCAN+rVV10 relaxed the best, and the other functionals took its lowest structure, which they relaxed again on metals and left as it was elsewhere, so another form may be lower in them. Each value is for the lowest structure found in which the adsorbate stays whole, counted from the clean slab and the free adsorbate, and is negative for binding. A member that reacted in every start, or in effect in its lowest structure, is missing. Reactions weren't searched for and no barrier was calculated, so a member with no remark on a lower product may be only metastable too. Members can also differ in their cell, as each one's coverage shows, and unlike surfaces in their slab's thickness and in how fully they're ended."], "members": [{"member": "SiH2I2", "note": "0.6 per nm²; no bond to the surface; its class is unchecked against measurements", "r²SCAN+rVV10": -0.46, "rev-vdW-DF2": -0.39, "RPBE-D3": -0.44, "HSE06-D3": -0.6, "ωB97M-V": -0.5}, {"member": "SiH2(NEt2)2", "note": "0.6 per nm²; no bond to the surface; its class is unchecked against measurements", "r²SCAN+rVV10": -0.61, "rev-vdW-DF2": -0.51, "RPBE-D3": -0.54, "HSE06-D3": -0.67, "ωB97M-V": -0.65}, {"member": "SiH2(NHtBu)2", "note": "0.6 per nm²; no bond to the surface; its class is unchecked against measurements", "r²SCAN+rVV10": -0.61, "rev-vdW-DF2": -0.51, "RPBE-D3": -0.54, "HSE06-D3": -0.68, "ωB97M-V": -0.66}], "agreement": {"margin": 0.05, "all methods": {"on_each_member's_sign": {"agree": 3, "disagree": 0}, "on_each_pair's_order": {"agree": 2, "disagree": 0, "too_close_to_tell": 1}}, "rev-vdW-DF2 against r²SCAN+rVV10": {"on_each_member's_sign": {"agree": 3, "disagree": 0}, "on_each_pair's_order": {"agree": 2, "disagree": 0, "too_close_to_tell": 1}, "mean_difference": 0.09, "mean_absolute_difference_as_percent_of_the_mean_size": 16.1, "mean_absolute_difference_in_changes_between_members_as_percent_of_their_mean_size": 20.0}, "RPBE-D3 against r²SCAN+rVV10": {"on_each_member's_sign": {"agree": 3, "disagree": 0}, "on_each_pair's_order": {"agree": 2, "disagree": 0, "too_close_to_tell": 1}, "mean_difference": 0.0533, "mean_absolute_difference_as_percent_of_the_mean_size": 9.5, "mean_absolute_difference_in_changes_between_members_as_percent_of_their_mean_size": 33.3}, "HSE06-D3 against r²SCAN+rVV10": {"on_each_member's_sign": {"agree": 3, "disagree": 0}, "on_each_pair's_order": {"agree": 2, "disagree": 0, "too_close_to_tell": 1}, "mean_difference": -0.09, "mean_absolute_difference_as_percent_of_the_mean_size": 16.1, "mean_absolute_difference_in_changes_between_members_as_percent_of_their_mean_size": 53.3}, "ωB97M-V against r²SCAN+rVV10": {"on_each_member's_sign": {"agree": 3, "disagree": 0}, "on_each_pair's_order": {"agree": 2, "disagree": 0, "too_close_to_tell": 1}, "mean_difference": -0.0433, "mean_absolute_difference_as_percent_of_the_mean_size": 7.7, "mean_absolute_difference_in_changes_between_members_as_percent_of_their_mean_size": 6.7}}}]}